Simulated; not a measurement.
{"subject": "a clean grain boundary", "material": "WSi2 (C11b)", "boundary": "(3 3 10)[1-10] symmetric tilt boundary", "method": "Plane-wave PAW DFT in our DFT code, at 0 K, without vibrations or spin–orbit coupling. The cell is a periodic bicrystal of 150 atoms, with two equivalent boundaries about 14 Å apart. r²SCAN relaxed its atoms (to 0.01 eV/Å, from a shaken start in place of the program's test for saddles) and its third vector, with the other two held at r²SCAN's bulk lattice. The boundary's energy is the bicrystal's excess over the perfect crystal, on the same k-points in the plane. The work of separation is the energy to part one boundary into two faces in the same repeat, so it has no plastic work and no larger reconstruction. The faces are as the cut leaves them, and may keep part of the boundary. They may also be rough, or rebuild within that repeat as they relax. r²SCAN relaxed the faces on a coarser mesh, and their energy is on the bicrystal's. The values in PBEsol and RPBE are single points on r²SCAN's structures, scaled evenly to each method's own bulk volume. The bicrystal's mesh has 48 k-points, a Gaussian smearing of 0.15 eV is extrapolated to none, and the smooth cutoff's middle is 450 eV in r²SCAN, 450 eV in PBEsol and 450 eV in RPBE. The search for lower electronic states was on for these energies.", "search": "Potentials only proposed the structures. 3,207 trials, many with annealing, varied the grains' slide and the boundary's number of atoms, in one coincidence cell alone, at the crystal's own composition. Most ran on the learned potential NEP89, and the learned potential PET-MAD ranked the best. The first two searches, which were independent, ended on the same energy. r²SCAN relaxed 3 candidates, and this is the lowest that ended soundly, or the simplest within 0.003 J/m² plus 0.7% of it. The cut is the weaker in r²SCAN of the two weakest that the potential found in 882 trials, in the boundary's own repeat and a larger one. It tried flat and wavy cuts, and others from annealing which side each atom goes to, on a fitted count of broken bonds.", "lab_check": "Our energies of conducting compounds' boundaries have no lab check, as we found no usable measurement.", "our_tests": "These are of samples from all our crystals. Of 62 boundaries searched again, about three times as long and from other seeds, 4 fell by 3 to 5% in energy and no other by over 1%. In 30, grains 1.7 times as thick changed the energy by 1.3% on average (at most 6.5%), and the excess volume by 0.03 Å (10% of its mean). Relaxing 13 again, with no symmetry and the program's own tolerances and test for saddles, left 12 within 0.5%, while one grain of the other transformed. On six, VASP's r²SCAN was within 3% of our DFT code's in the work of separation, and in the energy within 4%, or 0.003 J/m² for a twin of 0.02.", "doubts": ["Its work of separation is an upper bound, as a larger repeat or a further search may find a weaker cut."], "geometry": {"relation": "The upper grain is the lower one turned by 180° about the boundary's normal.", "disorientation_deg": 88, "lower_grain's_directions": {"x": "[1-10]", "y": "[55-3]"}, "r²SCAN_lattice_constants_A": [3.212, 3.212, 7.804], "in_series": ["symmetric tilt about [1-10], at 92° (the tilt angle, which is 0° on (001))"]}, "boundary_energy_J_m2": {"r²SCAN": 2.247, "PBEsol": 2.244, "RPBE": 2.016}, "work_of_separation_J_m2": {"r²SCAN": 3.27, "PBEsol": 3.66, "RPBE": 2.73}, "agreement": "The methods agree on the sign of the boundary's energy, and span 10% of r²SCAN's value. The methods agree on the sign of the work of separation, and span 28% of r²SCAN's value.", "r²SCAN_plain_faces": {"about": "r²SCAN relaxed the perfect crystal's slab, 14 Å thick or more and in its smallest repeat, at the flat cut on this plane that the potential found weakest. Where the grains' planes differ, it's the mean of their two slabs. The work to those faces is the work of that cleaving less the boundary's energy.", "work_of_cleaving_the_perfect_crystal_J_m2": 5.72, "work_of_separation_to_those_faces_J_m2": 3.47}, "r²SCAN_form": {"about": "A bond joins unlike atoms within 3.27 Å, so any between like atoms go uncounted. An atom is disturbed if its nearest shells, of twelve or more atoms, lie, as a root mean square, over a tenth of the shortest bond from their places in either grain. A hole's radius is the distance from its middle to the nearest nucleus. Counts are for one boundary.", "excess_volume_A3_per_A2": 0.29, "repeat_in_coincidence_cells": 1, "repeat's_area_A2": 74.1, "the_boundary's_plane_is": "no mirror or glide plane", "disturbed_atoms_per_nm2": 40.5, "net_bonds_missing_per_nm2": 13.5, "bonds_cut_in_separation_per_nm2": 27.0, "shortest_distances_A": {"bicrystal": {"Si–Si": 2.29, "Si–W": 2.43, "W–W": 2.94}, "bulk": {"Si–Si": 2.58, "Si–W": 2.61, "W–W": 3.21}}, "roomiest_hole's_radius_A": {"bicrystal": 2.15, "bulk": 1.74}}, "r²SCAN_sites": {"about": "The 12 most disturbed of the boundary's unlike sites, and then the bulk's.", "columns": ["element", "height_over_the_boundary_A", "in_each_repeat", "bonds", "shortest_bond_A", "mean_bond_A", "voronoi_volume_A3", "bader_charge_e"], "rows": [["Si", 0.26, 2, 5, 2.52, 2.7, 14.2, -0.23], ["Si", 0.74, 2, 4, 2.43, 2.66, 14.4, 0.02], ["Si", 0.35, 2, 3, 2.46, 2.51, 14.5, -0.04], ["W", 1.49, 2, 9, 2.46, 2.62, 14.4, 0.12], ["W", 0.5, 2, 8, 2.43, 2.54, 13.8, 0.06], ["W", 0.99, 2, 9, 2.5, 2.61, 14.3, 0.25], ["Si", 1.29, 2, 5, 2.46, 2.63, 14.1, -0.06], ["Si", 1.69, 2, 5, 2.53, 2.57, 14.4, -0.28], ["Si", 1.03, 2, 5, 2.54, 2.71, 14.6, -0.1], ["Si", 2.33, 2, 5, 2.53, 2.59, 13.2, -0.06], ["Si", 2.37, 2, 4, 2.54, 2.59, 14.9, -0.06], ["Si", 2.02, 2, 4, 2.51, 2.57, 13.3, -0.11], ["W", "bulk", null, 10, 2.61, 2.61, 13.4, 0.1], ["Si", "bulk", null, 5, 2.61, 2.61, 13.4, -0.05]]}, "r²SCAN_other_forms": [{"repeat_in_coincidence_cells": 1, "boundary_energy_J_m2": 2.367, "excess_volume_A3_per_A2": 0.36}, {"repeat_in_coincidence_cells": 1, "boundary_energy_J_m2": 2.402, "excess_volume_A3_per_A2": 0.34}], "r²SCAN_structure": {"about": "The relaxed bicrystal, in Cartesian Å. One boundary lies at z = 13.87, and the other at about 0.", "cell": [[4.542, 0.0, 0.0], [0.0, 16.308, 0.0], [0.0, 0.0, 27.748]], "atoms": ["Si 0.55 3.47 0.26", "Si 2.12 9.41 0.35", "W 4.06 5.85 0.50", "Si 3.55 15.49 0.74", "W 1.73 11.80 0.99", "Si 4.13 8.33 1.03", "Si 1.88 5.03 1.29", "W 4.02 1.56 1.49", "Si 1.71 14.31 1.69", "Si 4.02 10.98 2.02", "W 1.84 7.48 2.03", "Si 3.96 4.05 2.33", "Si 1.73 0.72 2.37", "W 3.97 13.47 2.56", "Si 1.75 9.97 2.78", "Si 4.09 6.56 2.96", "W 1.76 3.13 3.18", "Si 4.03 15.98 3.29", "Si 1.74 12.51 3.48", "W 4.03 9.07 3.65", "Si 1.77 5.61 3.88", "Si 4.02 2.17 4.04", "W 1.75 15.04 4.18", "Si 4.01 11.60 4.44", "Si 1.76 8.14 4.56", "W 4.04 4.70 4.79", "Si 1.75 1.23 4.93", "Si 4.02 14.11 5.08", "W 1.75 10.65 5.32", "Si 4.03 7.20 5.51", "Si 1.76 3.75 5.65", "W 4.02 0.29 5.85", "Si 1.75 13.17 6.03", "Si 4.02 9.72 6.21", "W 1.76 6.28 6.40", "Si 4.03 2.81 6.58", "Si 1.75 15.69 6.74", "W 4.02 12.23 6.94", "Si 1.75 8.77 7.14", "Si 4.03 5.34 7.30", "W 1.76 1.88 7.48", "Si 4.02 14.74 7.66", "Si 1.75 11.29 7.84", "W 4.02 7.86 8.03", "Si 1.76 4.41 8.22", "Si 4.03 0.96 8.37", "W 1.75 13.81 8.56", "Si 4.02 10.35 8.80", "Si 1.75 6.93 8.94", "W 4.04 3.46 9.08", "Si 1.76 0.02 9.31", "Si 4.01 12.86 9.43", "W 1.75 9.42 9.69", "Si 4.02 5.99 9.84", "Si 1.77 2.54 9.99", "W 4.03 15.39 10.22", "Si 1.74 11.95 10.39", "Si 4.03 8.48 10.59", "W 1.76 5.03 10.69", "Si 4.09 1.60 10.92", "Si 1.75 14.50 11.09", "W 3.97 11.00 11.31", "Si 1.73 7.44 11.51", "Si 3.96 4.10 11.54", "W 1.84 0.67 11.84", "Si 4.02 13.48 11.85", "Si 1.71 10.15 12.18", "W 4.02 6.60 12.38", "Si 1.88 3.13 12.58", "Si 4.13 16.13 12.85", "W 1.73 12.66 12.88", "Si 3.55 8.98 13.13", "W 4.06 2.31 13.38", "Si 2.12 15.05 13.52", "Si 0.55 4.68 13.62", "Si 3.99 12.83 14.13", "Si 2.43 6.90 14.23", "W 0.48 10.46 14.37", "Si 0.99 0.82 14.61", "W 2.81 4.51 14.87", "Si 0.41 7.98 14.90", "Si 2.66 11.28 15.16", "W 0.52 14.75 15.37", "Si 2.83 2.00 15.56", "Si 0.53 5.32 15.90", "W 2.70 8.83 15.91", "Si 0.58 12.26 16.21", "Si 2.81 15.59 16.24", "W 0.57 2.84 16.43", "Si 2.79 6.34 16.66", "Si 0.45 9.75 16.83", "W 2.78 13.18 17.06", "Si 0.51 0.33 17.16", "Si 2.80 3.80 17.35", "W 0.51 7.23 17.52", "Si 2.77 10.69 17.75", "Si 0.52 14.14 17.91", "W 2.79 1.27 18.05", "Si 0.53 4.71 18.31", "Si 2.78 8.17 18.44", "W 0.51 11.61 18.67", "Si 2.79 15.08 18.80", "Si 0.53 2.20 18.95", "W 2.80 5.66 19.19", "Si 0.51 9.11 19.38", "Si 2.78 12.56 19.53", "W 0.52 16.01 19.72", "Si 2.80 3.14 19.91", "Si 0.52 6.59 20.08", "W 2.78 10.03 20.27", "Si 0.51 13.50 20.45", "Si 2.79 0.62 20.61", "W 0.53 4.08 20.81", "Si 2.79 7.54 21.01", "Si 0.51 10.96 21.17", "W 2.78 14.43 21.35", "Si 0.52 1.57 21.54", "Si 2.80 5.02 21.72", "W 0.52 8.45 21.90", "Si 2.78 11.90 22.10", "Si 0.51 15.35 22.24", "W 2.80 2.50 22.43", "Si 0.53 5.96 22.67", "Si 2.79 9.38 22.82", "W 0.51 12.85 22.96", "Si 2.78 16.29 23.19", "Si 0.53 3.45 23.31", "W 2.79 6.89 23.57", "Si 0.52 10.32 23.71", "Si 2.77 13.77 23.87", "W 0.51 0.92 24.10", "Si 2.80 4.36 24.27", "Si 0.51 7.82 24.46", "W 2.78 11.28 24.57", "Si 0.45 14.71 24.79", "Si 2.79 1.81 24.97", "W 0.57 5.31 25.19", "Si 2.81 8.87 25.38", "Si 0.58 12.21 25.41", "W 2.70 15.64 25.71", "Si 0.53 2.83 25.73", "Si 2.83 6.15 26.06", "W 0.52 9.71 26.26", "Si 2.66 13.18 26.46", "Si 0.41 0.17 26.72", "W 2.81 3.65 26.76", "Si 0.99 7.33 27.01", "W 0.48 14.00 27.25", "Si 2.43 1.26 27.40", "Si 3.99 11.63 27.49"]}, "run_times": ["search for the boundary's low forms, on the learned potential NEP89 (in LAMMPS) and the learned potential PET-MAD, 2 runs: 1,477 to 1,498 s each on 16 vCPUs (AMD EPYC, Intel Xeon).", "r²SCAN relaxation of the bulk, in our DFT code (3 atoms): 136 s on 16 vCPUs (AMD EPYC).", "r²SCAN relaxation of one form of the boundary, with single points of it and of the perfect crystal, in our DFT code, 3 runs (150 atoms): 177 to 257 s each on 32 vCPUs (AMD EPYC).", "r²SCAN single points of the bicrystal and the perfect crystal, in our DFT code, 3 runs (150 atoms): 449 to 532 s each on 32 vCPUs (AMD EPYC).", "search for the weakest cut, on the learned potential PET-MAD, 2 runs (150 to 300 atoms): 111 to 257 s each on 16 vCPUs (AMD EPYC, Intel Xeon).", "r²SCAN relaxation and single point of the cleaved cell, in our DFT code, 2 runs (150 atoms): 1,041 to 1,085 s each on 32 vCPUs (AMD EPYC).", "search for the weakest cut, by annealing on broken bonds and then on the learned potential PET-MAD, 2 runs (150 to 300 atoms): 521 to 623 s each on 16 vCPUs (AMD EPYC, Intel Xeon).", "r²SCAN relaxation and single point of the cleaved cell, in our DFT code, 3 runs (78 to 300 atoms): 38 to 127 s each on one H100.", "PBEsol relaxation of the bulk, in our DFT code (3 atoms): 106 s on 16 vCPUs (AMD EPYC).", "PBEsol single points of the bicrystal and the perfect crystal, in our DFT code (150 atoms): 193 s on 32 vCPUs (AMD EPYC).", "PBEsol single point of the cleaved cell, in our DFT code (150 atoms): 22 s on one H100.", "RPBE relaxation of the bulk, in our DFT code (3 atoms): 105 s on 16 vCPUs (AMD EPYC).", "RPBE single points of the bicrystal and the perfect crystal, in our DFT code (150 atoms): 189 s on 32 vCPUs (AMD EPYC).", "RPBE single point of the cleaved cell, in our DFT code (150 atoms): 28 s on one H100.", "search for the perfect crystal's weakest flat cut, on the learned potential PET-MAD (78 atoms): 44 s on 8 vCPUs (AMD EPYC)."]}